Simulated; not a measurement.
{"material": "P4/nmm PrOBr(001) on I4/mmm Sr₄P₂O(001)", "family": "junctions of semiconductors and insulators", "design": {"substrate": "Sr4P2O", "film": "PrOBr", "fit": 1}, "method": "One abrupt interface between two stoichiometric slabs in vacuum, at 0 K, with the film strained to the substrate. Indices are on the axes of each space group's standard setting. Each crystal was relaxed beforehand in r²SCAN+rVV10 in VASP. The learned potential PET-MAD ranked its faces and endings, and with D3 chose the arrangement, and but for magnetic metals and some other magnets set the film's thinning and inner displacements and each slab's far face, which DFT holds as they are. r²SCAN+rVV10 in our DFT code (PAW, 480 eV, dipole correction) relaxed up to 6 Å on each side of the interface, and the same atoms of each slab alone, for up to three pairs of endings. The values are those of the pair with the highest work of separation less the cost of its two cuts, which is the potential's less what the bare slabs gain in DFT. Band edges are those of the unstrained bulk crystals in HSE06, plus any spin–orbit shift from r²SCAN in VASP, lined up by the atoms' potentials in each slab's middle, and followed to the interface along any field there.", "check_against_measurements": {"summary": "The valence offsets were compared with published measurements on 103 pairs, whatever face was measured, and the conduction offsets on 40, many of them derived from measured gaps. They were 0.91 and 0.93 eV off (root mean square). Half of the valence offsets were within 0.38 eV, but 19 missed by over 1 eV, and the worst by 3.9 eV. Sorted afterwards, those with a face that is said to be made neutral by a partly filled plane, or with a warning of a field, did no better than predicting no change, and those with a gap of over 6 eV were about 1.2 eV off. The work and the dipole are unchecked. About a fifth of the library was added after this comparison: most of its magnets, ordered alloys and semimetals, every crystal of over 24 atoms, and those with Pr, Nd or a noble gas.", "properties": {"valence offset": {"bar": "missed, with a mean error in a change of 0.92 eV, against a bar of 0.35 and 1.76 for predicting no change", "least_change_taken_as_resolved": "0.95 eV"}, "conduction offset": {"bar": "missed, with a mean error in a change of 0.70 eV, against a bar of 0.35 and 1.42 for predicting no change", "least_change_taken_as_resolved": "0.95 eV"}}}, "known_limit": "Our DFT code often warns that a k-mesh, which is shifted off Γ, lacks the crystal's symmetry. For 107 bulk crystals with that warning, the HSE06 gaps were within 0.1 eV of VASP's. Its effect on the slabs is untested.", "warnings": ["The 4f electrons of Pr are held in the core, as for a trivalent atom, by pslibrary's PAW files with an added f projector that was set by agreement with VASP.", "In real PrOBr, 4f levels can lie inside this gap, which may then be narrower by over 1 eV, with a higher valence edge, and neither code has them.", "Nothing tests how far the two crystals would react in time, or whether this interface could be grown. Other faces, endings or oxygen contents can give very different values."], "substrate": {"formula": "Sr4P2O", "space_group": "I4/mmm", "lattice_lengths_A": [4.796, 4.796, 15.947], "face": "(001)", "cells_in_the_ending": 1, "outer_planes_before_relaxing": "Sr, P at 0.6 Å, Sr₂O at 2.8 Å", "on_the_relaxed_bare_face": "each element's outermost atom lies at a depth of 0.0 Å for Sr, 0.5 Å for P and 2.5 Å for O", "hse06_gap_eV": 1.91, "r2scan_rvv10_gap_without_spin_orbit_coupling_eV": 1.52, "spin_orbit_coupling_included": true, "bare_ionisation_energy_eV": 3.79, "bare_electron_affinity_eV": 1.88}, "film": {"formula": "PrOBr", "space_group": "P4/nmm", "lattice_lengths_A": [4.102, 4.102, 7.367], "face": "(001)", "cells_in_the_ending": 1, "outer_planes_before_relaxing": "Br, Pr at 1.5 Å, O₂ at 2.7 Å", "on_the_relaxed_bare_face": "each element's outermost atom lies at a depth of 0.0 Å for Br, 1.5 Å for Pr and 2.6 Å for O", "note": "The lattice lengths are the unstrained crystal's, and the bare levels the strained film's.", "hse06_gap_eV": 5.38, "r2scan_rvv10_gap_without_spin_orbit_coupling_eV": 4.8, "spin_orbit_coupling_included": true, "bare_ionisation_energy_eV": 7.8, "bare_electron_affinity_eV": 2.42}, "fit": "5 cells of PrOBr(001) on 4 of Sr₄P₂O(001), with [2-10] along [010], in 92.0 Å² and 174 atoms; the film is strained by +4.6% and +4.6% in the plane and −5.9% along its normal", "values": {"valence_offset_eV": -3.81, "conduction_offset_eV": -0.34, "work_of_separation_J_per_m2": 0.28, "shortest_distance_across_A": 3.25, "interface_dipole_eV": 0.2, "alignment": "staggered (type II), with the lower conduction edge in PrOBr and the higher valence edge in Sr₄P₂O"}, "standard_errors": {}, "definitions": {"valence_offset_eV": "The film's valence edge less the substrate's.", "conduction_offset_eV": "The film's conduction edge less the substrate's.", "work_of_separation_J_per_m2": "The energy to part the interface into two relaxed slabs, with the film still strained.", "shortest_distance_across_A": "The shortest distance between an atom of the substrate and one of the film.", "interface_dipole_eV": "How far joining raises the film's levels against the substrate's, from where a common vacuum level puts them."}, "search": ["the learned potential PET-MAD, with D3's dispersion, relaxed 32 placings, and has a work of separation of 0.47 J/m² for this one", "Sr₄P₂O ends, before relaxing and in one cell of its face, in Sr, P at 0.6 Å, Sr₂O at 2.8 Å", "PrOBr ends, before relaxing and in one cell of its face, in Br, Pr at 1.5 Å, O₂ at 2.7 Å", "the potential has no spin, and was given La in place of Pr"], "other_endings": [], "bonding": "shortest distance across 3.25 Å (Br–Sr, the film's atom first); contacts within 1.17 times their covalent radii and 0.7 Å of both atoms' shortest: Br–Sr 3.3 per nm² at 3.25–3.53 Å", "structure": {"cell_A": [[9.592, 0.0, 0.0], [0.0, 9.592, 0.0], [0.0, 0.0, 57.6]], "symbols": "Sr P Sr Sr O P Sr Sr P Sr Sr O P Sr Sr P Sr Sr O P Sr Sr P Sr Sr O P Sr Sr P Sr Sr O P Sr Sr P Sr Sr O P Sr Sr P Sr Sr O P Sr Sr P Sr Sr O P Sr Sr P Sr Sr O P Sr Sr P Sr Sr O P Sr Sr P Sr Sr O P Sr Sr P Sr Sr O P Sr Br Pr O O Pr Br Br Pr O O Pr Br Br Pr O O Pr Br Br Pr O O Pr Br Br Pr O O Pr Br Br Pr O O Pr Br Br Pr O O Pr Br Br Pr O O Pr Br Br Pr O O Pr Br Br Pr O O Pr Br Br Pr O O Pr Br Br Pr O O Pr Br Br Pr O O Pr Br Br Pr O O Pr Br Br Pr O O Pr Br", "substrate_atoms": 84, "positions_from_the_learned_potential_A": [[0.0, 0.01, 6.83], [2.39, 2.39, 7.39], [2.4, 9.59, 9.54], [9.59, 2.4, 9.54], [9.59, 9.59, 9.42], [2.4, 2.4, 11.75], [0.0, 0.0, 12.38], [2.4, 2.4, 14.78], [4.8, 4.8, 15.41], [0.0, 2.4, 17.57], [2.4, 0.0, 17.57], [2.4, 2.4, 17.57], [0.0, 0.0, 19.72], [2.4, 2.4, 20.36], [0.0, 0.0, 22.75], [2.4, 2.4, 23.39], [2.41, 0.02, 25.58], [9.54, 2.37, 25.5], [0.01, 9.56, 25.65], [2.32, 2.35, 27.71], [4.71, 5.33, 28.73], [0.0, 4.81, 6.83], [2.39, 7.19, 7.39], [2.4, 4.8, 9.54], [9.59, 7.19, 9.54], [9.59, 4.79, 9.42], [2.4, 7.19, 11.75], [0.0, 4.8, 12.38], [2.4, 7.19, 14.78], [4.8, 9.59, 15.41], [0.0, 7.19, 17.57], [2.4, 4.8, 17.57], [2.4, 7.19, 17.57], [0.0, 4.8, 19.72], [2.4, 7.19, 20.36], [0.0, 4.8, 22.75], [2.4, 7.19, 23.39], [2.42, 4.76, 25.63], [0.01, 7.15, 25.7], [9.59, 4.76, 25.7], [2.5, 7.22, 27.71], [4.85, 0.08, 28.39], [4.8, 0.01, 6.83], [7.19, 2.39, 7.39], [7.19, 9.59, 9.54], [4.79, 2.4, 9.54], [4.8, 9.59, 9.42], [7.19, 2.4, 11.75], [4.8, 0.0, 12.38], [7.19, 2.4, 14.78], [9.59, 4.8, 15.41], [4.8, 2.4, 17.57], [7.19, 0.0, 17.57], [7.19, 2.4, 17.57], [4.8, 0.0, 19.72], [7.19, 2.4, 20.36], [4.8, 0.0, 22.75], [7.19, 2.4, 23.39], [7.19, 9.55, 25.56], [4.81, 2.44, 25.67], [4.8, 0.03, 25.48], [7.23, 2.32, 27.68], [0.03, 4.42, 28.42], [4.8, 4.81, 6.83], [7.19, 7.19, 7.39], [7.19, 4.8, 9.54], [4.79, 7.19, 9.54], [4.8, 4.79, 9.42], [7.19, 7.19, 11.75], [4.8, 4.8, 12.38], [7.19, 7.19, 14.78], [9.59, 9.59, 15.41], [4.8, 7.19, 17.57], [7.19, 4.8, 17.57], [7.19, 7.19, 17.57], [4.8, 4.8, 19.72], [7.19, 7.19, 20.36], [4.8, 4.8, 22.75], [7.19, 7.19, 23.39], [7.16, 4.81, 25.67], [4.78, 7.2, 25.52], [4.79, 4.81, 25.29], [7.1, 7.22, 27.68], [0.03, 0.05, 28.34], [5.43, 3.93, 50.77], [8.31, 2.98, 49.23], [7.35, 4.89, 48.11], [6.39, 2.02, 48.11], [5.43, 3.94, 46.99], [8.31, 2.98, 45.53], [5.43, 3.93, 43.64], [8.31, 2.98, 42.21], [7.34, 4.89, 41.12], [6.39, 2.02, 41.12], [5.43, 3.93, 40.03], [8.31, 2.98, 38.6], [5.43, 3.93, 36.71], [8.31, 2.98, 35.35], [7.36, 4.9, 34.17], [6.4, 2.02, 34.14], [5.43, 3.96, 33.14], [8.55, 3.15, 31.34], [7.35, 0.09, 50.77], [0.64, 8.73, 49.23], [9.27, 1.06, 48.11], [8.31, 7.77, 48.11], [7.35, 0.1, 46.99], [0.63, 8.73, 45.53], [7.35, 0.1, 43.64], [0.63, 8.73, 42.21], [9.26, 1.06, 41.12], [8.31, 7.77, 41.12], [7.35, 0.1, 40.03], [0.63, 8.73, 38.6], [7.35, 0.1, 36.71], [0.64, 8.75, 35.33], [9.26, 1.07, 34.15], [8.3, 7.78, 34.15], [7.34, 0.1, 33.11], [0.53, 8.78, 31.39], [1.59, 2.01, 50.77], [4.47, 1.06, 49.23], [3.51, 2.98, 48.11], [2.55, 0.1, 48.11], [1.59, 2.02, 46.99], [4.47, 1.06, 45.53], [1.59, 2.02, 43.64], [4.47, 1.06, 42.21], [3.51, 2.97, 41.12], [2.55, 0.1, 41.12], [1.59, 2.02, 40.03], [4.47, 1.06, 38.6], [1.59, 2.02, 36.71], [4.46, 1.05, 35.34], [3.51, 2.97, 34.16], [2.55, 0.1, 34.14], [1.59, 2.04, 33.09], [4.54, 0.99, 31.42], [3.51, 7.77, 50.77], [6.39, 6.82, 49.23], [5.43, 8.73, 48.11], [4.47, 5.85, 48.11], [3.51, 7.77, 46.99], [6.39, 6.81, 45.53], [3.51, 7.77, 43.64], [6.39, 6.81, 42.21], [5.43, 8.73, 41.12], [4.47, 5.85, 41.12], [3.51, 7.77, 40.03], [6.39, 6.81, 38.6], [3.51, 7.77, 36.71], [6.39, 6.82, 35.36], [5.43, 8.72, 34.16], [4.46, 5.85, 34.2], [3.52, 7.75, 33.1], [6.17, 6.69, 31.4], [9.26, 5.85, 50.77], [2.56, 4.9, 49.23], [1.6, 6.81, 48.11], [0.64, 3.93, 48.11], [9.27, 5.86, 46.99], [2.55, 4.89, 45.53], [9.26, 5.85, 43.64], [2.55, 4.9, 42.21], [1.59, 6.81, 41.12], [0.63, 3.93, 41.12], [9.26, 5.85, 40.03], [2.55, 4.89, 38.6], [9.26, 5.85, 36.71], [2.55, 4.9, 35.36], [1.59, 6.82, 34.14], [0.66, 3.95, 34.17], [9.26, 5.85, 33.12], [2.66, 4.88, 31.36]], "relaxed_positions_A": [[0.0, 0.01, 6.83], [2.39, 2.39, 7.39], [2.4, 9.59, 9.54], [9.59, 2.4, 9.54], [9.59, 9.59, 9.42], [2.4, 2.4, 11.75], [0.0, 0.0, 12.38], [2.4, 2.4, 14.78], [4.8, 4.8, 15.41], [0.0, 2.4, 17.57], [2.4, 0.0, 17.57], [2.4, 2.4, 17.57], [0.0, 0.0, 19.72], [2.4, 2.4, 20.36], [0.0, 0.0, 22.75], [2.4, 2.4, 23.39], [2.4, -0.01, 25.57], [9.58, 2.38, 25.53], [0.0, 9.58, 25.67], [2.33, 2.38, 27.75], [4.73, 4.98, 28.31], [0.0, 4.81, 6.83], [2.39, 7.19, 7.39], [2.4, 4.8, 9.54], [9.59, 7.19, 9.54], [9.59, 4.79, 9.42], [2.4, 7.19, 11.75], [0.0, 4.8, 12.38], [2.4, 7.19, 14.78], [4.8, 9.59, 15.41], [0.0, 7.19, 17.57], [2.4, 4.8, 17.57], [2.4, 7.19, 17.57], [0.0, 4.8, 19.72], [2.4, 7.19, 20.36], [0.0, 4.8, 22.75], [2.4, 7.19, 23.39], [2.39, 4.8, 25.59], [-0.01, 7.18, 25.64], [9.59, 4.77, 25.76], [2.46, 7.22, 27.74], [4.81, 0.0, 28.28], [4.8, 0.01, 6.83], [7.19, 2.39, 7.39], [7.19, 9.59, 9.54], [4.79, 2.4, 9.54], [4.8, 9.59, 9.42], [7.19, 2.4, 11.75], [4.8, 0.0, 12.38], [7.19, 2.4, 14.78], [9.59, 4.8, 15.41], [4.8, 2.4, 17.57], [7.19, 0.0, 17.57], [7.19, 2.4, 17.57], [4.8, 0.0, 19.72], [7.19, 2.4, 20.36], [4.8, 0.0, 22.75], [7.19, 2.4, 23.39], [7.19, 9.59, 25.57], [4.79, 2.41, 25.64], [4.79, 0.02, 25.66], [7.19, 2.36, 27.71], [-0.01, 4.58, 28.31], [4.8, 4.81, 6.83], [7.19, 7.19, 7.39], [7.19, 4.8, 9.54], [4.79, 7.19, 9.54], [4.8, 4.79, 9.42], [7.19, 7.19, 11.75], [4.8, 4.8, 12.38], [7.19, 7.19, 14.78], [9.59, 9.59, 15.41], [4.8, 7.19, 17.57], [7.19, 4.8, 17.57], [7.19, 7.19, 17.57], [4.8, 4.8, 19.72], [7.19, 7.19, 20.36], [4.8, 4.8, 22.75], [7.19, 7.19, 23.39], [7.18, 4.79, 25.63], [4.81, 7.21, 25.54], [4.78, 4.82, 25.75], [7.18, 7.22, 27.7], [0.02, 0.0, 28.28], [5.45, 3.94, 50.62], [8.33, 2.99, 49.08], [7.37, 4.9, 47.96], [6.41, 2.03, 47.96], [5.45, 3.95, 46.84], [8.33, 2.99, 45.38], [5.45, 3.94, 43.49], [8.33, 2.99, 42.06], [7.37, 4.9, 40.97], [6.41, 2.03, 40.97], [5.45, 3.94, 39.88], [8.33, 2.99, 38.45], [5.45, 3.94, 36.56], [8.34, 2.97, 35.14], [7.37, 4.9, 34.08], [6.42, 2.02, 34.01], [5.46, 3.97, 32.97], [8.51, 3.21, 31.37], [7.37, 0.1, 50.62], [0.66, 8.74, 49.08], [9.29, 1.07, 47.96], [8.33, 7.78, 47.96], [7.37, 0.11, 46.84], [0.66, 8.74, 45.38], [7.37, 0.11, 43.49], [0.66, 8.74, 42.06], [9.29, 1.07, 40.97], [8.33, 7.78, 40.97], [7.37, 0.11, 39.88], [0.66, 8.74, 38.45], [7.37, 0.11, 36.56], [0.67, 8.76, 35.1], [9.28, 1.08, 34.01], [8.31, 7.78, 34.04], [7.36, 0.09, 32.94], [0.51, 8.8, 31.39], [1.61, 2.02, 50.62], [4.5, 1.07, 49.08], [3.54, 2.99, 47.96], [2.58, 0.11, 47.96], [1.61, 2.03, 46.84], [4.49, 1.07, 45.38], [1.61, 2.03, 43.49], [4.49, 1.07, 42.06], [3.53, 2.98, 40.97], [2.57, 0.11, 40.97], [1.61, 2.03, 39.88], [4.49, 1.07, 38.45], [1.61, 2.03, 36.56], [4.48, 1.06, 35.11], [3.53, 2.97, 34.02], [2.57, 0.11, 33.99], [1.61, 2.06, 32.9], [4.58, 0.96, 31.39], [3.53, 7.78, 50.62], [6.41, 6.83, 49.08], [5.45, 8.74, 47.96], [4.5, 5.86, 47.96], [3.53, 7.78, 46.84], [6.41, 6.82, 45.38], [3.53, 7.78, 43.49], [6.41, 6.82, 42.06], [5.45, 8.74, 40.97], [4.49, 5.86, 40.97], [3.53, 7.78, 39.88], [6.41, 6.82, 38.45], [3.53, 7.78, 36.56], [6.4, 6.83, 35.15], [5.45, 8.73, 34.04], [4.48, 5.86, 34.08], [3.55, 7.75, 32.92], [6.28, 6.69, 31.44], [9.29, 5.86, 50.62], [2.58, 4.91, 49.08], [1.62, 6.82, 47.96], [0.66, 3.94, 47.96], [9.29, 5.87, 46.84], [2.57, 4.9, 45.38], [9.29, 5.86, 43.49], [2.57, 4.91, 42.06], [1.61, 6.82, 40.97], [0.65, 3.94, 40.97], [9.29, 5.86, 39.88], [2.57, 4.9, 38.45], [9.29, 5.86, 36.56], [2.57, 4.9, 35.14], [1.61, 6.83, 34.01], [0.67, 3.95, 34.05], [9.27, 5.85, 32.97], [2.68, 4.88, 31.39]], "largest_force_eV_per_A": 0.062}, "notes_on_the_results": {"warnings": ["In the slab of PrOBr, the elements' potentials have shifted from the bulk's by amounts that differ by 0.34 eV, and their mean places its edges."]}, "run_times": ["structure search with the learned potential PET-MAD and D3 (174 atoms): 237 s on 16 vCPUs (AMD EPYC).", "r²SCAN+rVV10 potentials and edges of a bulk crystal in our DFT code, 2 runs (6 to 7 atoms): 6 to 11 s each on 16 vCPUs (AMD EPYC).", "HSE06 band edges of a bulk crystal in our DFT code (7 atoms): 9 s on 16 vCPUs (AMD EPYC).", "HSE06 band edges of a bulk crystal in our DFT code (6 atoms): 23 s on 16 vCPUs (AMD EPYC).", "r²SCAN+rVV10 relaxation of a slab in our DFT code, 3 runs (84 to 174 atoms): 47 to 676 s each on 16 vCPUs (AMD EPYC, Intel Xeon).", "r²SCAN+rVV10 single point of a slab in our DFT code, 3 runs (84 to 174 atoms): 25 to 187 s each on 16 vCPUs (Intel Xeon)."]}